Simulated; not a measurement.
{"formula": "Tl4MgBr6", "space_group": "P4/mnc", "property": "orbital make-up of the electronic states", "method": {"name": "r²SCAN+rVV10, with Löwdin's projections of the states", "program": "our DFT code", "known_error": "In our tests on 61 crystals, our DFT code and VASP agreed within 0.05 eV on a centre and 1 point on a share nine times in ten, but another choice of orbitals often changes a share by 10 to 60% of itself, and typically moves a centre by 0.1 eV, or by 0.3 for an early metal's d and 0.7 for a metal's p."}, "notes": ["Our DFT code projects the states on free atoms' orbitals, made orthogonal by Löwdin's method, and our own script averages over energy, so counts and shares are approximate.", "A shell's centre is the mean energy of the middle 80% of its filled states, over all its element's atoms, and its marks are the means around their 10% and 90% points. Its count includes its share of the bonds, so a formally empty shell has one too.", "Energies are from the valence-band top, and states are counted down to −17 eV. A shell may have gaps between its marks, so its centre is a mean and needn't be a level. Weight in a distant band can pull a mark far out, and the centre too.", "The shares of the highest filled and the lowest empty state are means over any states that are degenerate with them. Those within 0.3 eV can differ, since a flatter band nearby can outweigh that state.", "The rest of the states lies in shells that aren't named, such as most elements' outer s, or in no orbital, as between the atoms. Most metals' empty p shells aren't projected on, so their neighbours' counts and shares take in part of that weight.", "These states are calculated without spin–orbit coupling, which would split Br 4p and Tl 6p.", "The remaining notes are on the crystal's structure and ground state.", "Without spin–orbit coupling, the gap in r²SCAN+rVV10 of a halide of Tl or Pb is typically about 10% too narrow.", "With spin–orbit coupling a gap in r²SCAN+rVV10 is usually too narrow, so it needn't be nearer the real one than the gap without."], "structure": {"cell": {"a": 8.535, "c": 9.292}, "sites": [["Tl", "8g", 0.1454, 0.6454, 0.25], ["Mg", "2a", 0, 0, 0], ["Br", "4e", 0, 0, 0.2823], ["Br", "8h", 0.1374, 0.2924, 0]], "relaxed_in": "r²SCAN+rVV10", "starting_structure": "a guess, made by putting other elements into another crystal's structure, and relaxing or resizing it with learned potentials"}, "values": {"filled_shells": {"Tl 6s": {"electrons_per_atom": 1.9, "centre_eV": -3.5, "lower_mark_eV": -5.1, "upper_mark_eV": -0.4}, "Tl 6p": {"electrons_per_atom": 0.9, "centre_eV": null, "lower_mark_eV": null, "upper_mark_eV": -1.1}, "Br 4p": {"electrons_per_atom": 5.5, "centre_eV": -1.7, "lower_mark_eV": -3.6, "upper_mark_eV": -0.7}}, "shares_within_0.3_eV_of_the_valence_band_top_percent": {"Br 4p": 67, "Tl 6s": 30, "Tl 6p": 2, "the rest": 1}, "shares_within_0.3_eV_of_the_conduction_band_bottom_percent": {"Tl 6p": 75, "Tl 6s": 7, "Br 4p": 6, "the rest": 12}, "shares_of_the_highest_filled_state_percent": {"Br 4p": 69, "Tl 6s": 26, "Tl 6p": 4}, "shares_of_the_lowest_empty_state_percent": {"Tl 6p": 76, "Tl 6s": 7, "Br 4p": 4, "the rest": 13}}, "ground_state": {"method": "r²SCAN+rVV10", "program": "our DFT code", "energy_above_hull_meV_per_atom": 5, "magnetic_order": "none"}, "notes_on_the_results": {"notes": ["Part of Tl 6p lies far down, among the s bands, which pull its lower mark down to −14.1 eV, and can pull its centre too, which comes out at −4.26 eV, so neither is given as a value."]}, "run_times": {"this_property": ["Our DFT code, r²SCAN+rVV10 single point with density of states (22 atoms, 3×3×3 k-mesh, 294-point k-mesh for the density of states): 36 s on 16 vCPUs (Intel Xeon)."]}}